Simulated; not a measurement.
{"material": "R-3m Bi₂Se₃(0001) on P-3m1 Ge₂As₂Te₅(0001)", "family": "junctions of semiconductors and insulators", "design": {"substrate": "Ge2As2Te5", "film": "Bi2Se3", "fit": 1}, "method": "One abrupt interface between two stoichiometric slabs in vacuum, at 0 K, with the film strained to the substrate. Indices are on the axes of each space group's standard setting. Each crystal was relaxed beforehand in r²SCAN+rVV10 in VASP. The learned potential PET-MAD ranked its faces and endings, and with D3 chose the arrangement, and but for magnetic metals and some other magnets set the film's thinning and inner displacements and each slab's far face, which DFT holds as they are. r²SCAN+rVV10 in our DFT code (PAW, 480 eV, dipole correction) relaxed up to 6 Å on each side of the interface, and the same atoms of each slab alone, for up to three pairs of endings. The values are those of the pair with the highest work of separation less the cost of its two cuts, which is the potential's less what the bare slabs gain in DFT. Band edges are those of the unstrained bulk crystals in HSE06, plus any spin–orbit shift, lined up by the atoms' potentials in each slab's middle, and followed to the interface along any field there. The spin–orbit shifts of Ge₂As₂Te₅ and Bi₂Se₃ are HSE06's own, on that build. They're how far the whole zone's edges move, against the mean potential, when the coupling is turned on.", "check_against_measurements": {"summary": "The valence offsets were compared with published measurements on 103 pairs, whatever face was measured, and the conduction offsets on 40, many of them derived from measured gaps. They were 0.91 and 0.93 eV off (root mean square). Half of the valence offsets were within 0.38 eV, but 19 missed by over 1 eV, and the worst by 3.9 eV. Sorted afterwards, those with a face that is said to be made neutral by a partly filled plane, or with a warning of a field, did no better than predicting no change, and those with a gap of over 6 eV were about 1.2 eV off. The work and the dipole are unchecked. About a fifth of the library was added after this comparison: most of its magnets, ordered alloys and semimetals, every crystal of over 24 atoms, and those with Pr, Nd or a noble gas.", "properties": {"valence offset": {"bar": "missed, with a mean error in a change of 0.92 eV, against a bar of 0.35 and 1.76 for predicting no change", "least_change_taken_as_resolved": "0.95 eV"}, "conduction offset": {"bar": "missed, with a mean error in a change of 0.70 eV, against a bar of 0.35 and 1.42 for predicting no change", "least_change_taken_as_resolved": "0.95 eV"}}}, "known_limit": "Our DFT code often warns that a k-mesh, which is shifted off Γ, lacks the crystal's symmetry. For 107 bulk crystals with that warning, the HSE06 gaps were within 0.1 eV of VASP's. Its effect on the slabs is untested.", "warnings": ["Nothing tests how far the two crystals would react in time, or whether this interface could be grown. Other faces, endings or oxygen contents can give very different values."], "caution": "Some of these results are doubtful; see the notes after them.", "substrate": {"formula": "Ge2As2Te5", "space_group": "P-3m1", "lattice_lengths_A": [4.111, 4.111, 16.885], "face": "(0001)", "cells_in_the_ending": 1, "outer_planes_before_relaxing": "Te, As at 1.5 Å", "on_the_relaxed_bare_face": "each element's outermost atom lies at a depth of 0.0 Å for Te, 1.5 Å for As and 5.1 Å for Ge", "hse06_gap_eV": 0.41, "r2scan_rvv10_gap_without_spin_orbit_coupling_eV": 0.33, "spin_orbit_coupling_included": true, "bare_ionisation_energy_eV": 4.7, "bare_electron_affinity_eV": 4.29}, "film": {"formula": "Bi2Se3", "space_group": "R-3m", "lattice_lengths_A": [4.148, 4.148, 29.205], "face": "(0001)", "cells_in_the_ending": 1, "outer_planes_before_relaxing": "Se, Bi at 1.6 Å", "on_the_relaxed_bare_face": "each element's outermost atom lies at a depth of 0.0 Å for Se and 1.6 Å for Bi", "note": "The lattice lengths are the unstrained crystal's, and the bare levels the strained film's.", "hse06_gap_eV": null, "r2scan_rvv10_gap_without_spin_orbit_coupling_eV": 0.57, "spin_orbit_coupling_included": true, "bare_ionisation_energy_eV": null, "bare_electron_affinity_eV": null}, "fit": "1 cell of Bi₂Se₃(0001) on 1 of Ge₂As₂Te₅(0001), with [11-20] along [11-20], in 14.6 Å² and 33 atoms; the film is strained by −0.9% and −0.9% in the plane and +1.0% along its normal", "values": {"valence_offset_eV": null, "conduction_offset_eV": null, "work_of_separation_J_per_m2": 0.33, "shortest_distance_across_A": 3.75, "interface_dipole_eV": null, "alignment": null}, "standard_errors": {"valence_offset_eV": null, "conduction_offset_eV": null, "interface_dipole_eV": null}, "definitions": {"valence_offset_eV": "The film's valence edge less the substrate's.", "conduction_offset_eV": "The film's conduction edge less the substrate's.", "work_of_separation_J_per_m2": "The energy to part the interface into two relaxed slabs, with the film still strained.", "shortest_distance_across_A": "The shortest distance between an atom of the substrate and one of the film.", "interface_dipole_eV": "How far joining raises the film's levels against the substrate's, from where a common vacuum level puts them.", "standard_errors": "Rough allowances for tied endings, a field in a slab, charge in r²SCAN's bands or a semimetal's gap on the k-mesh. They aren't statistical, and leave out the method's own error."}, "search": ["the learned potential PET-MAD, with D3's dispersion, relaxed 32 placings, and has a work of separation of 0.35 J/m² for this one", "Ge₂As₂Te₅ ends, before relaxing and in one cell of its face, in Te, As at 1.5 Å", "Bi₂Se₃ ends, before relaxing and in one cell of its face, in Se, Bi at 1.6 Å"], "other_endings": [], "bonding": "shortest distance across 3.75 Å (Se–Te, the film's atom first); contacts within 1.17 times their covalent radii and 0.7 Å of both atoms' shortest: none", "structure": {"cell_A": [[4.111, 0.0, 0.0], [-2.056, 3.56, 0.0], [0.0, 0.0, 76.8]], "symbols": "Te As Te Ge Te Ge Te As Te Te As Te Ge Te Ge Te As Te Se Bi Se Bi Se Se Bi Se Bi Se Se Bi Se Bi Se", "substrate_atoms": 18, "positions_from_the_learned_potential_A": [[2.06, 1.19, 8.31], [0.0, 0.0, 9.87], [0.0, 2.37, 11.7], [2.06, 1.19, 13.4], [0.0, 0.0, 15.17], [-0.0, 2.37, 16.94], [2.06, 1.19, 18.64], [0.0, 0.0, 20.51], [-0.0, 2.37, 22.05], [2.06, 1.19, 25.18], [0.0, 0.0, 26.71], [-0.0, 2.37, 28.58], [2.06, 1.19, 30.28], [0.0, 0.0, 32.06], [-0.0, 2.37, 33.83], [2.05, 1.19, 35.52], [4.11, 0.0, 37.37], [-0.01, 2.38, 38.92], [-0.01, 2.37, 68.49], [4.1, 0.0, 66.93], [2.04, 1.18, 64.98], [-0.02, 2.37, 63.05], [2.04, 3.55, 61.47], [2.04, 1.18, 58.7], [-0.02, 2.37, 57.12], [2.04, 3.55, 55.17], [2.04, 1.18, 53.21], [-0.02, 2.37, 51.64], [2.04, 3.55, 48.86], [2.04, 1.18, 47.29], [-0.01, 2.37, 45.32], [2.04, 3.56, 43.41], [2.04, 1.19, 41.84]], "relaxed_positions_A": [[2.06, 1.19, 8.31], [0.0, 0.0, 9.87], [0.0, 2.37, 11.7], [2.06, 1.19, 13.4], [0.0, 0.0, 15.17], [0.0, 2.37, 16.94], [2.06, 1.19, 18.64], [0.0, 0.0, 20.51], [0.0, 2.37, 22.05], [2.06, 1.19, 25.18], [0.0, 0.0, 26.71], [0.0, 2.37, 28.58], [2.06, 1.19, 30.28], [0.0, 0.0, 32.06], [0.0, 2.37, 33.83], [2.06, 1.18, 35.54], [4.1, 0.01, 37.39], [0.0, 2.37, 38.93], [-0.0, 2.38, 68.51], [4.11, 0.0, 66.95], [2.05, 1.19, 65.0], [-0.01, 2.37, 63.06], [2.04, 3.56, 61.49], [2.04, 1.18, 58.71], [-0.01, 2.37, 57.14], [2.04, 3.56, 55.18], [2.04, 1.18, 53.23], [-0.01, 2.37, 51.65], [2.04, 3.56, 48.88], [2.04, 1.18, 47.3], [-0.01, 2.37, 45.36], [2.04, 3.56, 43.41], [2.04, 1.18, 41.83]], "largest_force_eV_per_A": 0.036}, "notes_on_the_results": {"warnings": ["Over the whole zone, and with spin–orbit coupling, HSE06 leaves Bi₂Se₃ next to no gap, so it has no band edges to line up.", "The comparison with measurements had no search of the whole zone, and took every spin–orbit shift from r²SCAN, so it doesn't test how the edges of Ge₂As₂Te₅ are found here."], "why_null": "Values of valence_offset_eV, conduction_offset_eV, interface_dipole_eV, alignment, hse06_gap_eV, bare_ionisation_energy_eV and bare_electron_affinity_eV that aren't known to be sound are left out."}, "run_times": ["structure search with the learned potential PET-MAD and D3 (33 atoms): 74 s on 16 vCPUs (Intel Xeon).", "r²SCAN+rVV10 potentials and edges of a bulk crystal in our DFT code, 2 runs (5 to 9 atoms): 10 s each on 16 vCPUs (Intel Xeon).", "HSE06 band edges of a bulk crystal in our DFT code, 2 runs (5 to 9 atoms): 9 to 16 s each on 16 vCPUs (AMD EPYC, Intel Xeon).", "r²SCAN+rVV10 relaxation of a slab in our DFT code, 3 runs (15 to 33 atoms): 25 to 96 s each on 16 vCPUs (AMD EPYC, Intel Xeon).", "r²SCAN+rVV10 single point of a slab in our DFT code, 3 runs (15 to 33 atoms): 16 to 53 s each on 16 vCPUs (AMD EPYC).", "HSE06 band edges of Ge₂As₂Te₅, at listed points and over the zone, in our DFT code (9 atoms): 25 s on 16 vCPUs (AMD EPYC).", "HSE06 band edges of Ge₂As₂Te₅ over the zone, without and with spin–orbit coupling, each started from r²SCAN, in our DFT code (9 atoms): 273 s on 16 vCPUs (Intel Xeon).", "HSE06 band edges of Bi₂Se₃, at listed points and over the zone, in our DFT code (5 atoms): 15 s on 16 vCPUs (AMD EPYC).", "HSE06 band edges of Bi₂Se₃ over the zone, without and with spin–orbit coupling, each started from r²SCAN, in our DFT code (5 atoms): 351 s on 16 vCPUs (Intel Xeon)."]}